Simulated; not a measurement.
{"property": "how strain changes a point defect's energies", "host": "silicon", "formula": "Si", "defect": "Te on a site of Si paired with an interstitial N", "symbol": "Te_Si–N_i", "method": "Plane-wave PAW DFT, in a supercell of 256 sites with one k-point away from Γ, Gaussian smearing of 0.01 eV and no symmetry, at 0 K and without vibrations, dispersion or spin–orbit coupling. Each charge starts from its own lowest site, structure and spin, which a search of many sites, rebonded shapes and random moves had found in r²SCAN and HSE06, without strain and with an older build. HSE06 relaxed the atoms to 0.005 eV/Å without strain, and to 0.01 at each strain of the series. DD-r²SCAN and r²SCAN each moved the atoms again, without strain. Each method has its own lattice and elastic constants, and its cutoff's middle is 510 eV in HSE06, 570 eV in DD-r²SCAN and 570 eV in r²SCAN. DD-r²SCAN is a dielectric-dependent global hybrid on r²SCAN, whose 8.5% of exact exchange is the inverse of r²SCAN's optical permittivity. G₀W₀ gives only the slope of the host's gap, on r²SCAN's orbitals and lattice and among 6×6×6 k-points, and warned that its gap or screening isn't converged. Each relaxed cell was searched for lower electronic states. A strained one starts from the unstrained structure and magnetic order, so another form may come lower under strain. Dipoles come from the stress less the perfect supercell's, averaged over the defect's own symmetry. Charged formation energies have Kumagai and Oba's correction, with r²SCAN's static permittivity and its slope in the strain. Their dipoles take the band edge's own slope, in place of the program's estimated offset.", "known_error": "Against measurements, and as a share of their mean size, HSE06 missed the volumes of 12 dopants in Si, Ge, GaAs and diamond by 20% on average, the pressure shifts of 16 levels in Si, Ge, GaAs and InP by 19%, and the traceless dipoles of 6 defects in Si and diamond by 26%, with every clear sign right. Most of those levels' shifts are largely the band's own. No other host was checked, and so no oxide or nitride.", "definitions": "Strain and stress are positive in tension. The conventional cell's a lies along x and its b in the plane of x and y, and tensors are listed as xx, yy, zz, yz, xz and xy. The elastic dipole is minus the formation energy's slope in the strain, with the atoms' chemical potentials fixed. The relaxation volume is that energy's slope in the pressure, where 1 Å³ is 6.24 meV/GPa. It's the crystal's change of volume at a fixed number of sites. An atom's listed neighbours are only its nearest, and may leave out bonds that are over about a tenth longer. A charged defect's values depend on where its electrons go, and have the Fermi level tied to the valence band's top unless they name the conduction band. Where a strain splits either edge, dipoles and slopes take its mean, while the series takes the highest valence state and the lowest conduction one. Under biaxial strain the crystal is a film on the named plane with a free face, and under uniaxial stress a bar along the named direction with free sides, both by linear elasticity. Slopes are for the printed orientation under each equivalent plane or direction. The series takes at each sign the one that lowers the energy most, as if the defect could turn.", "notes": [], "host_crystal": {"space_group": "Fd-3m", "a_b_c_Å": {"HSE06": [5.439, 5.439, 5.439], "DD-r²SCAN": [5.438, 5.438, 5.438], "r²SCAN": [5.444, 5.444, 5.444]}, "volume_per_atom_Å3": {"HSE06": 20.11, "DD-r²SCAN": 20.1, "r²SCAN": 20.17}, "bulk_modulus_GPa": {"HSE06": 98, "DD-r²SCAN": 99, "r²SCAN": 97}, "elastic_constants_in_HSE06_GPa": {"C11": 169, "C12": 63, "C44": 81}, "band_gap_eV": {"HSE06": 1.14, "DD-r²SCAN": 1.13, "r²SCAN": 0.77}, "gap_under_pressure_meV_per_GPa": {"HSE06": -17.8, "DD-r²SCAN": -17.0, "r²SCAN": -17.7, "G₀W₀": -15.4}, "dipole_to_add_per_unit_charge_for_the_conduction_band_in_HSE06_eV": [-1.7, -1.7, -1.7, 0.0, 0.0, 0.0]}, "states": [{"charge": 1, "net_spin_μB": 0, "structure_in_HSE06": {"point_group_within_0.04_Å": "m", "in_words": "One Te has 3 Si at 2.55 to 2.60 Å and 1 Si at 3.00 Å, and lies on a site of Si, which in the perfect crystal has 4 neighbours at a mean 2.35 Å. One N lies between the sites, with 3 Si at 1.71 to 1.75 Å. The host's other largest moves are Si by 0.69 Å, Si by 0.53 Å and Si by 0.34 Å.", "nearest_atoms_Å": ["N 1.52 -1.52 -0.52", "Te -1.52 1.52 0.52", "Si 2.67 -2.67 -1.05", "Si 1.02 -1.02 1.06", "Si 0.33 -0.33 -0.96", "Si -3.05 3.05 -0.84", "Si -0.06 2.97 2.09", "Si -2.98 0.06 2.09"]}, "elastic_dipole_eV": {"HSE06": [11.7, 11.7, 16.5, 5.1, -5.1, -3.0], "DD-r²SCAN": [11.9, 11.9, 16.9, 5.2, -5.2, -3.1], "r²SCAN": [11.8, 11.8, 16.7, 5.0, -5.0, -3.0]}, "relaxation_volume_Å3": {"HSE06": 21.7, "DD-r²SCAN": 22.0, "r²SCAN": 22.2}, "relaxation_volume_with_the_Fermi_level_at_the_conduction_band_Å3": {"HSE06": 18.9, "DD-r²SCAN": 19.3, "r²SCAN": 19.4}, "slopes_of_the_formation_energy": {"meV_per_%_of_biaxial_strain": {"(0 0 1)": {"HSE06": -111, "DD-r²SCAN": -114, "r²SCAN": -113}, "(0 1 0), (1 0 0)": {"HSE06": -195, "DD-r²SCAN": -200, "r²SCAN": -198}}, "meV_per_%_of_strain_under_uniaxial_stress": {"[1 1 0]": {"HSE06": -20, "DD-r²SCAN": -21, "r²SCAN": -21}, "[1 -1 0]": {"HSE06": -84, "DD-r²SCAN": -86, "r²SCAN": -85}, "[1 0 -1], [0 1 1]": {"HSE06": -145, "DD-r²SCAN": -149, "r²SCAN": -146}, "[1 0 1], [0 1 -1]": {"HSE06": -37, "DD-r²SCAN": -39, "r²SCAN": -39}}}}], "agreement_of_the_methods": "Each of the defect's volumes and slopes has 3 methods. Of the 8 that aren't close to zero, they agree on every sign, and their range is a median 3% of the largest size.", "series_in_HSE06": {"hydrostatic_pressure": {"volume_change_%": [-1.5, 0.0, 1.5], "pressure_GPa": [1.52, 0.0, -1.42], "band_gap_eV": [1.109, 1.136, 1.162], "charge_+1": {"change_in_formation_energy_meV": [202, 0, -197], "the_same_at_the_conduction_band_meV": [174, 0, -171], "mean_distance_from_Te_to_its_3_nearest_Si_Å": [2.569, 2.58, 2.59], "mean_distance_from_N_to_its_3_nearest_Si_Å": [1.73, 1.733, 1.736]}}, "biaxial_strain_on_(0 0 1)_unless_another_is_named": {"strain_%": [-2.0, -1.0, 0.0, 1.0, 2.0], "stress_GPa": [-3.92, -1.9, 0.0, 1.8, 3.49], "volume_change_per_unit_strain": 1.26, "band_gap_eV": [0.89, 1.015, 1.136, 0.965, 0.8], "rise_of_the_valence_top_beyond_its_mean_slope_meV": [97, 46, 0, 86, 169], "what_spin–orbit_coupling_would_add_to_that_rise_meV": [0, 0, 0, -14, -15], "charge_+1": {"plane": ["(0 0 1)", "(0 0 1)", null, "(0 1 0)", "(0 1 0)"], "change_in_formation_energy_meV": [318, 157, 0, -113, -234], "the_same_at_the_conduction_band_meV": [72, 36, 0, -284, -570], "mean_distance_from_Te_to_its_3_nearest_Si_Å": [2.562, 2.571, 2.58, 2.589, 2.597], "mean_distance_from_N_to_its_3_nearest_Si_Å": [1.726, 1.729, 1.733, 1.735, 1.737]}}, "uniaxial_stress_along_[1 1 0]_unless_another_is_named": {"strain_%": [-1.0, 0.0, 1.0], "stress_GPa": [-1.76, 0.0, 1.7], "volume_change_per_unit_strain": 0.59, "band_gap_eV": [1.027, 1.136, 1.048], "rise_of_the_valence_top_beyond_its_mean_slope_meV": [74, 0, 40], "what_spin–orbit_coupling_would_add_to_that_rise_meV": [-13, 0, -5], "charge_+1": {"direction": ["[1 1 0]", null, "[1 0 -1]"], "change_in_formation_energy_meV": [93, 0, -110], "the_same_at_the_conduction_band_meV": [-16, 0, -198], "mean_distance_from_Te_to_its_3_nearest_Si_Å": [2.574, 2.58, 2.581], "mean_distance_from_N_to_its_3_nearest_Si_Å": [1.732, 1.733, 1.734]}}}, "run_times": ["HSE06 relaxation and search for lower states of the perfect supercell, in the DFT code (256 atoms): 48 s on one H200.", "HSE06 relaxation and search for lower states, in the DFT code (257 atoms): 59 s on one H100.", "HSE06 relaxations and searches for lower states under strain of the perfect supercell, in the DFT code, 5 runs (256 atoms): 78 to 147 s each on one H200.", "HSE06 relaxations and searches for lower states under strain, in the DFT code (257 atoms): 450 s on one H100.", "DD-r²SCAN relaxation and search for lower states of the perfect supercell, in the DFT code (256 atoms): 62 s on one H200.", "DD-r²SCAN relaxation and search for lower states, in the DFT code (257 atoms): 74 s on one H100.", "r²SCAN relaxation and search for lower states of the perfect supercell, in the DFT code (256 atoms): 229 s on 16 vCPUs (AMD EPYC).", "r²SCAN relaxation and search for lower states, in the DFT code (257 atoms): 651 s on 16 vCPUs (Intel Xeon)."]}